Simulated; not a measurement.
{"material": "P6₃/mmc MoSe₂(0001) on Pnnm RuSb₂(010)", "family": "junctions of semiconductors and insulators", "design": {"substrate": "RuSb2", "film": "MoSe2", "fit": 1}, "method": "One abrupt interface between two stoichiometric slabs in vacuum, at 0 K, with the film strained to the substrate. Indices are on the axes of each space group's standard setting. Each crystal was relaxed beforehand in r²SCAN+rVV10 in VASP. The learned potential PET-MAD ranked its faces and endings, and with D3 chose the arrangement, and but for magnetic metals and some other magnets set the film's thinning and inner displacements and each slab's far face, which DFT holds as they are. r²SCAN+rVV10 in our DFT code (PAW, 480 eV, dipole correction) relaxed up to 6 Å on each side of the interface, and the same atoms of each slab alone, for up to three pairs of endings. The values are those of the pair with the highest work of separation less the cost of its two cuts, which is the potential's less what the bare slabs gain in DFT. Band edges are those of the unstrained bulk crystals in HSE06, plus any spin–orbit shift from r²SCAN in VASP, lined up by the atoms' potentials in each slab's middle, and followed to the interface along any field there.", "check_against_measurements": {"summary": "The valence offsets were compared with published measurements on 103 pairs, whatever face was measured, and the conduction offsets on 40, many of them derived from measured gaps. They were 0.91 and 0.93 eV off (root mean square). Half of the valence offsets were within 0.38 eV, but 19 missed by over 1 eV, and the worst by 3.9 eV. Sorted afterwards, those with a face that is said to be made neutral by a partly filled plane, or with a warning of a field, did no better than predicting no change, and those with a gap of over 6 eV were about 1.2 eV off. The work and the dipole are unchecked. About a fifth of the library was added after this comparison: most of its magnets, ordered alloys and semimetals, every crystal of over 24 atoms, and those with Pr, Nd or a noble gas.", "properties": {"valence offset": {"bar": "missed, with a mean error in a change of 0.92 eV, against a bar of 0.35 and 1.76 for predicting no change", "least_change_taken_as_resolved": "0.95 eV"}, "conduction offset": {"bar": "missed, with a mean error in a change of 0.70 eV, against a bar of 0.35 and 1.42 for predicting no change", "least_change_taken_as_resolved": "0.95 eV"}}}, "warnings": ["Nothing tests how far the two crystals would react in time, or whether this interface could be grown. Other faces, endings or oxygen contents can give very different values."], "substrate": {"formula": "RuSb2", "space_group": "Pnnm", "lattice_lengths_A": [5.96, 6.696, 3.201], "face": "(010)", "cells_in_the_ending": 1, "outer_planes_before_relaxing": "Sb, Ru at 0.9 Å, Sb at 1.9 Å", "on_the_relaxed_bare_face": "each element's outermost atom lies at a depth of 0.0 Å for Sb and 1.1 Å for Ru", "hse06_gap_eV": 0.52, "r2scan_rvv10_gap_without_spin_orbit_coupling_eV": 0.17, "spin_orbit_coupling_included": true, "bare_ionisation_energy_eV": 5.36, "bare_electron_affinity_eV": 4.83}, "film": {"formula": "MoSe2", "space_group": "P6_3/mmc", "lattice_lengths_A": [3.31, 3.31, 13.126], "face": "(0001)", "cells_in_the_ending": 1, "outer_planes_before_relaxing": "Se, Mo at 1.7 Å", "on_the_relaxed_bare_face": "each element's outermost atom lies at a depth of 0.0 Å for Se and 1.7 Å for Mo", "note": "The lattice lengths are the unstrained crystal's, and the bare levels the strained film's.", "hse06_gap_eV": 1.4, "r2scan_rvv10_gap_without_spin_orbit_coupling_eV": 1.0, "spin_orbit_coupling_included": true, "bare_ionisation_energy_eV": 5.39, "bare_electron_affinity_eV": 3.99}, "fit": "2 cells of MoSe₂(0001) on 1 of RuSb₂(010), with [11-20] along [001], in 19.1 Å² and 45 atoms; the film is strained by +4.0% and −3.3% in the plane and +0.2% along its normal", "values": {"valence_offset_eV": 0.04, "conduction_offset_eV": 0.92, "work_of_separation_J_per_m2": 0.36, "shortest_distance_across_A": 3.4, "interface_dipole_eV": 0.08, "alignment": "between types I and II, as the two valence edges are nearly level"}, "standard_errors": {}, "definitions": {"valence_offset_eV": "The film's valence edge less the substrate's.", "conduction_offset_eV": "The film's conduction edge less the substrate's.", "work_of_separation_J_per_m2": "The energy to part the interface into two relaxed slabs, with the film still strained.", "shortest_distance_across_A": "The shortest distance between an atom of the substrate and one of the film.", "interface_dipole_eV": "How far joining raises the film's levels against the substrate's, from where a common vacuum level puts them."}, "search": ["the learned potential PET-MAD, with D3's dispersion, relaxed 32 placings, and has a work of separation of 0.48 J/m² for this one", "RuSb₂ ends, before relaxing and in one cell of its face, in Sb, Ru at 0.9 Å, Sb at 1.9 Å", "MoSe₂ ends, before relaxing and in one cell of its face, in Se, Mo at 1.7 Å"], "other_endings": [], "bonding": "shortest distance across 3.40 Å (Se–Sb, the film's atom first); contacts within 1.17 times their covalent radii and 0.7 Å of both atoms' shortest: none", "structure": {"cell_A": [[3.201, 0.0, 0.0], [0.0, 5.96, 0.0], [0.0, 0.0, 61.44]], "symbols": "Sb Ru Sb Sb Ru Sb Sb Ru Sb Sb Ru Sb Sb Ru Sb Sb Ru Sb Sb Ru Sb Se Mo Se Se Mo Se Se Mo Se Se Mo Se Se Mo Se Se Mo Se Se Mo Se Se Mo Se", "substrate_atoms": 21, "positions_from_the_learned_potential_A": [[1.6, 4.1, 6.72], [0.0, 5.88, 7.86], [1.6, 1.88, 8.63], [3.2, 4.86, 10.16], [1.6, 2.97, 11.08], [0.0, 1.08, 12.03], [1.6, 4.06, 13.48], [0.0, 0.0, 14.43], [1.6, 1.9, 15.38], [0.0, 4.87, 16.83], [1.6, 2.98, 17.78], [0.0, 1.08, 18.72], [1.6, 4.06, 20.18], [0.0, 0.0, 21.12], [1.6, 1.9, 22.07], [0.0, 4.87, 23.52], [1.6, 2.99, 24.48], [0.0, 1.1, 25.39], [1.6, 4.11, 26.9], [3.2, 0.08, 27.7], [1.6, 1.88, 28.76], [1.63, 4.34, 54.72], [0.03, 3.33, 53.07], [1.63, 4.34, 51.42], [0.03, 3.3, 48.12], [1.63, 4.32, 46.46], [0.03, 3.3, 44.8], [1.62, 4.32, 41.54], [0.02, 3.3, 39.88], [1.63, 4.32, 38.22], [0.02, 3.29, 34.97], [1.62, 4.31, 33.32], [0.02, 3.31, 31.67], [0.03, 1.36, 54.72], [1.63, 0.35, 53.07], [0.03, 1.36, 51.42], [1.63, 0.32, 48.12], [0.03, 1.34, 46.46], [1.63, 0.32, 44.8], [0.02, 1.34, 41.54], [1.63, 0.32, 39.88], [0.02, 1.34, 38.22], [1.62, 0.32, 34.96], [0.02, 1.34, 33.3], [1.63, 0.31, 31.67]], "relaxed_positions_A": [[1.6, 4.1, 6.72], [0.0, 5.88, 7.86], [1.6, 1.88, 8.63], [3.2, 4.86, 10.16], [1.6, 2.97, 11.08], [0.0, 1.08, 12.03], [1.6, 4.06, 13.48], [0.0, 0.0, 14.43], [1.6, 1.9, 15.38], [0.0, 4.87, 16.83], [1.6, 2.98, 17.78], [0.0, 1.08, 18.72], [1.6, 4.06, 20.18], [0.0, 0.0, 21.12], [1.6, 1.9, 22.07], [0.0, 4.87, 23.52], [1.6, 3.0, 24.47], [0.0, 1.12, 25.4], [1.6, 4.09, 26.89], [3.2, 0.09, 27.68], [1.6, 1.89, 28.78], [1.63, 4.33, 54.76], [0.03, 3.31, 53.11], [1.63, 4.33, 51.46], [0.03, 3.28, 48.16], [1.62, 4.3, 46.5], [0.03, 3.29, 44.84], [1.62, 4.3, 41.58], [0.02, 3.28, 39.92], [1.62, 4.3, 38.26], [0.02, 3.2, 35.06], [1.62, 4.23, 33.42], [0.02, 3.23, 31.75], [0.03, 1.35, 54.76], [1.63, 0.33, 53.11], [0.03, 1.35, 51.46], [1.63, 0.3, 48.16], [0.02, 1.32, 46.5], [1.63, 0.31, 44.84], [0.02, 1.32, 41.58], [1.62, 0.3, 39.92], [0.02, 1.32, 38.26], [1.62, 0.24, 35.04], [0.02, 1.25, 33.38], [1.62, 0.21, 31.75]], "largest_force_eV_per_A": 0.027}, "run_times": ["structure search with the learned potential PET-MAD and D3 (45 atoms): 86 s on 16 vCPUs (Intel Xeon).", "r²SCAN+rVV10 potentials and edges of a bulk crystal in our DFT code, 2 runs (6 atoms): 5 s each on 16 vCPUs (AMD EPYC).", "HSE06 band edges of a bulk crystal in our DFT code, 2 runs (6 atoms): 9 to 38 s each on 16 vCPUs (AMD EPYC, Intel Xeon).", "r²SCAN+rVV10 relaxation of a slab in our DFT code, 3 runs (21 to 45 atoms): 53 to 236 s each on 16 vCPUs (AMD EPYC).", "r²SCAN+rVV10 single point of a slab in our DFT code, 3 runs (21 to 45 atoms): 41 to 81 s each on 16 vCPUs (AMD EPYC, Intel Xeon)."]}